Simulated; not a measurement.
{"series": "The cleavage of fcc Cu on (1 0 0), with guests between sites, 1 in 4 cells", "what_changes": "the guest", "about": "These values are gathered from the members' own records, and the series may have further members that aren't given here. A pair of members is compared in the methods that have both. The methods disagree on it if two put it in opposite orders, each by more than any stated margin, and it's otherwise too close to tell if one is within that margin. Signs are counted likewise. A percentage is null where the mean size is within the margin. Agreement between methods doesn't show that they're right.", "quantities": [{"quantity": "the change in the relaxed work of separation, in eV for each guest", "methods_and_checks": [{"for": ["H"], "about": "The work of separation is the energy to part the crystal at a cut, per unit area, and so is the sum of the two new faces' energies. The rigid one moves the two sides apart with no atom relaxed, and the traction is its slope with the opening. The relaxed work's change for each guest is the guest's energy on the new face less that in the crystal, which is the segregation energy in Rice and Wang's theory of embrittlement. A negative one weakens the crystal. The number of guests is fixed, as in a fast fracture, and every cell is neutral. r²SCAN relaxed a member in VASP 6.6.1 (a patched build), and any other functional is a single point on its structures, strained to its own lattice but for HSE06 and r²SCAN+rVV10. On the cases calculated so far, the main method passed its check against published measurements, most of them taken from abstracts or at second hand: against hydrogen's measured heats of adsorption on metals, less those of solution, the sign was right in 16 of 16. The size was off by 27% (0.19 eV) at the median of 16, and typically 1.3 times the measured one, and the order was right in 96% of the pairs whose measurements differ by over 30%."}, {"for": ["He", "B", "N", "O", "F"], "about": "The work of separation is the energy to part the crystal at a cut, per unit area, and so is the sum of the two new faces' energies. The rigid one moves the two sides apart with no atom relaxed, and the traction is its slope with the opening. The relaxed work's change for each guest is the guest's energy on the new face less that in the crystal, which is the segregation energy in Rice and Wang's theory of embrittlement. A negative one weakens the crystal. The number of guests is fixed, as in a fast fracture, and every cell is neutral. r²SCAN relaxed a member in VASP 6.6.1 (a patched build), and any other functional is a single point on its structures, strained to its own lattice but for HSE06 and r²SCAN+rVV10. Values of this sort haven't been checked against measurements."}], "members": [{"member": "H", "r2SCAN": -0.69, "PBEsol": -0.63, "RPBE": -0.55, "r2SCAN+rVV10": -0.7}, {"member": "He", "note": "The guest has left the face and is nearly free. The forces there are under the relaxation's tolerance, so its height means little.", "r2SCAN": -4.23, "PBEsol": -4.23, "RPBE": -4.08, "r2SCAN+rVV10": -4.29}, {"member": "B", "r2SCAN": -0.87, "PBEsol": -0.81, "RPBE": -0.6, "r2SCAN+rVV10": -0.92}, {"member": "N", "r2SCAN": -1.67, "PBEsol": -1.68, "RPBE": -1.43, "r2SCAN+rVV10": -1.69}, {"member": "O", "r2SCAN": -2.41, "PBEsol": -2.49, "RPBE": -2.14, "r2SCAN+rVV10": -2.44}, {"member": "F", "r2SCAN": -3.24, "PBEsol": -3.43, "RPBE": -2.94, "r2SCAN+rVV10": -3.35}], "agreement": {"margin": 0.03, "all methods": {"on_each_member's_sign": {"agree": 6, "disagree": 0}, "on_each_pair's_order": {"agree": 15, "disagree": 0}}, "PBEsol against r2SCAN": {"on_each_member's_sign": {"agree": 6, "disagree": 0}, "on_each_pair's_order": {"agree": 15, "disagree": 0}, "mean_difference": -0.0267, "mean_absolute_difference_as_percent_of_the_mean_size": 3.1, "mean_absolute_difference_in_changes_between_members_as_percent_of_their_mean_size": 6.6}, "RPBE against r2SCAN": {"on_each_member's_sign": {"agree": 6, "disagree": 0}, "on_each_pair's_order": {"agree": 15, "disagree": 0}, "mean_difference": 0.228, "mean_absolute_difference_as_percent_of_the_mean_size": 10.5, "mean_absolute_difference_in_changes_between_members_as_percent_of_their_mean_size": 4.7}, "r2SCAN+rVV10 against r2SCAN": {"on_each_member's_sign": {"agree": 6, "disagree": 0}, "on_each_pair's_order": {"agree": 15, "disagree": 0}, "mean_difference": -0.0467, "mean_absolute_difference_as_percent_of_the_mean_size": 2.1, "mean_absolute_difference_in_changes_between_members_as_percent_of_their_mean_size": 2.5}}}, {"quantity": "the change in the peak of the rigid traction, in per cent", "methods_and_checks": [{"for": ["H"], "about": "The work of separation is the energy to part the crystal at a cut, per unit area, and so is the sum of the two new faces' energies. The rigid one moves the two sides apart with no atom relaxed, and the traction is its slope with the opening. The relaxed work's change for each guest is the guest's energy on the new face less that in the crystal, which is the segregation energy in Rice and Wang's theory of embrittlement. A negative one weakens the crystal. The number of guests is fixed, as in a fast fracture, and every cell is neutral. r²SCAN relaxed a member in VASP 6.6.1 (a patched build), and any other functional is a single point on its structures, strained to its own lattice but for HSE06 and r²SCAN+rVV10. On the cases calculated so far, the main method passed its check against published measurements, most of them taken from abstracts or at second hand: against hydrogen's measured heats of adsorption on metals, less those of solution, the sign was right in 16 of 16. The size was off by 27% (0.19 eV) at the median of 16, and typically 1.3 times the measured one, and the order was right in 96% of the pairs whose measurements differ by over 30%."}, {"for": ["He", "B", "N", "O", "F"], "about": "The work of separation is the energy to part the crystal at a cut, per unit area, and so is the sum of the two new faces' energies. The rigid one moves the two sides apart with no atom relaxed, and the traction is its slope with the opening. The relaxed work's change for each guest is the guest's energy on the new face less that in the crystal, which is the segregation energy in Rice and Wang's theory of embrittlement. A negative one weakens the crystal. The number of guests is fixed, as in a fast fracture, and every cell is neutral. r²SCAN relaxed a member in VASP 6.6.1 (a patched build), and any other functional is a single point on its structures, strained to its own lattice but for HSE06 and r²SCAN+rVV10. Values of this sort haven't been checked against measurements."}], "members": [{"member": "H", "r2SCAN": -8.8, "PBEsol": -8.0, "RPBE": -9.0, "r2SCAN+rVV10": -8.2}, {"member": "He", "note": "The guest has left the face and is nearly free. The forces there are under the relaxation's tolerance, so its height means little.", "r2SCAN": -45.7, "PBEsol": -43.3, "RPBE": -52.5, "r2SCAN+rVV10": -42.9}, {"member": "B", "r2SCAN": -5.3, "PBEsol": -3.5, "RPBE": -2.8, "r2SCAN+rVV10": -4.9}, {"member": "N", "r2SCAN": -20.4, "PBEsol": -18.4, "RPBE": -20.6, "r2SCAN+rVV10": -18.5}, {"member": "O", "r2SCAN": -27.5, "PBEsol": -25.5, "RPBE": -28.7, "r2SCAN+rVV10": -25.1}, {"member": "F", "r2SCAN": -30.0, "PBEsol": -28.8, "RPBE": -33.2, "r2SCAN+rVV10": -28.0}], "agreement": {"margin": 1.0, "all methods": {"on_each_member's_sign": {"agree": 6, "disagree": 0}, "on_each_pair's_order": {"agree": 15, "disagree": 0}}, "PBEsol against r2SCAN": {"on_each_member's_sign": {"agree": 6, "disagree": 0}, "on_each_pair's_order": {"agree": 15, "disagree": 0}, "mean_difference": 1.7, "mean_absolute_difference_as_percent_of_the_mean_size": 7.4, "mean_absolute_difference_in_changes_between_members_as_percent_of_their_mean_size": 3.9}, "RPBE against r2SCAN": {"on_each_member's_sign": {"agree": 6, "disagree": 0}, "on_each_pair's_order": {"agree": 15, "disagree": 0}, "mean_difference": -1.52, "mean_absolute_difference_as_percent_of_the_mean_size": 10.2, "mean_absolute_difference_in_changes_between_members_as_percent_of_their_mean_size": 20.7}, "r2SCAN+rVV10 against r2SCAN": {"on_each_member's_sign": {"agree": 6, "disagree": 0}, "on_each_pair's_order": {"agree": 15, "disagree": 0}, "mean_difference": 1.68, "mean_absolute_difference_as_percent_of_the_mean_size": 7.3, "mean_absolute_difference_in_changes_between_members_as_percent_of_their_mean_size": 6.4}}}]}